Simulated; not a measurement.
{"material": "I4/mmm Ca₄As₂O(001) on I4/mcm SrS₂(001)", "family": "junctions of semiconductors and insulators", "design": {"substrate": "SrS2", "film": "Ca4As2O", "fit": 1}, "method": "One abrupt interface between two stoichiometric slabs in vacuum, at 0 K, with the film strained to the substrate. Indices are on the axes of each space group's standard setting. Each crystal was relaxed beforehand in r²SCAN+rVV10 in VASP. The learned potential PET-MAD ranked its faces and endings, and with D3 chose the arrangement, and but for magnetic metals and some other magnets set the film's thinning and inner displacements and each slab's far face, which DFT holds as they are. r²SCAN+rVV10 in our DFT code (PAW, 480 eV, dipole correction) relaxed up to 6 Å on each side of the interface, and the same atoms of each slab alone, for up to three pairs of endings. The values are those of the pair with the highest work of separation less the cost of its two cuts, which is the potential's less what the bare slabs gain in DFT. Band edges are those of the unstrained bulk crystals in HSE06, plus any spin–orbit shift from r²SCAN in VASP, lined up by the atoms' potentials in each slab's middle, and followed to the interface along any field there.", "check_against_measurements": {"summary": "The valence offsets were compared with published measurements on 103 pairs, whatever face was measured, and the conduction offsets on 40, many of them derived from measured gaps. They were 0.91 and 0.93 eV off (root mean square). Half of the valence offsets were within 0.38 eV, but 19 missed by over 1 eV, and the worst by 3.9 eV. Sorted afterwards, those with a face that is said to be made neutral by a partly filled plane, or with a warning of a field, did no better than predicting no change, and those with a gap of over 6 eV were about 1.2 eV off. The work and the dipole are unchecked. About a fifth of the library was added after this comparison: most of its magnets, ordered alloys and semimetals, every crystal of over 24 atoms, and those with Pr, Nd or a noble gas.", "properties": {"valence offset": {"bar": "missed, with a mean error in a change of 0.92 eV, against a bar of 0.35 and 1.76 for predicting no change", "least_change_taken_as_resolved": "0.95 eV"}, "conduction offset": {"bar": "missed, with a mean error in a change of 0.70 eV, against a bar of 0.35 and 1.42 for predicting no change", "least_change_taken_as_resolved": "0.95 eV"}}}, "known_limit": "Our DFT code often warns that a k-mesh, which is shifted off Γ, lacks the crystal's symmetry. For 107 bulk crystals with that warning, the HSE06 gaps were within 0.1 eV of VASP's. Its effect on the slabs is untested.", "warnings": ["Nothing tests how far the two crystals would react in time, or whether this interface could be grown. Other faces, endings or oxygen contents can give very different values."], "caution": "Some of these results are doubtful; see the notes after them.", "substrate": {"formula": "SrS2", "space_group": "I4/mcm", "lattice_lengths_A": [6.103, 6.103, 7.635], "face": "(001)", "cells_in_the_ending": 1, "outer_planes_before_relaxing": "S₂, Sr₂ at 1.9 Å (the cut goes through a plane of S₄, and leaves it partly filled, with S₂)", "on_the_relaxed_bare_face": "each element's outermost atom lies at a depth of 0.0 Å for S and 1.6 Å for Sr", "hse06_gap_eV": 2.38, "r2scan_rvv10_gap_without_spin_orbit_coupling_eV": 1.68, "spin_orbit_coupling_included": true, "bare_ionisation_energy_eV": 6.42, "bare_electron_affinity_eV": 4.05}, "film": {"formula": "Ca4As2O", "space_group": "I4/mmm", "lattice_lengths_A": [4.53, 4.53, 15.358], "face": "(001)", "cells_in_the_ending": 1, "outer_planes_before_relaxing": "Ca, As at 0.5 Å, Ca₂O at 2.6 Å", "on_the_relaxed_bare_face": "each element's outermost atom lies at a depth of 0.0 Å for Ca, 0.4 Å for As and 2.5 Å for O", "note": "The lattice lengths are the unstrained crystal's, and the bare levels the strained film's.", "hse06_gap_eV": 1.86, "r2scan_rvv10_gap_without_spin_orbit_coupling_eV": 1.55, "spin_orbit_coupling_included": true, "bare_ionisation_energy_eV": 3.51, "bare_electron_affinity_eV": 1.65}, "fit": "2 cells of Ca₄As₂O(001) on 1 of SrS₂(001), with [110] along [010], in 37.2 Å² and 72 atoms; the film is strained by −4.8% and −4.8% in the plane and +2.4% along its normal", "values": {"valence_offset_eV": 1.12, "conduction_offset_eV": 0.61, "work_of_separation_J_per_m2": 1.1, "shortest_distance_across_A": 2.38, "interface_dipole_eV": -1.78, "alignment": "staggered (type II), with the lower conduction edge in SrS₂ and the higher valence edge in Ca₄As₂O"}, "standard_errors": {}, "definitions": {"valence_offset_eV": "The film's valence edge less the substrate's.", "conduction_offset_eV": "The film's conduction edge less the substrate's.", "work_of_separation_J_per_m2": "The energy to part the interface into two relaxed slabs, with the film still strained.", "shortest_distance_across_A": "The shortest distance between an atom of the substrate and one of the film.", "interface_dipole_eV": "How far joining raises the film's levels against the substrate's, from where a common vacuum level puts them."}, "search": ["the learned potential PET-MAD, with D3's dispersion, relaxed 32 placings, and has a work of separation of 1.06 J/m² for this one", "SrS₂ ends, before relaxing and in one cell of its face, in S₂, Sr₂ at 1.9 Å (the cut goes through a plane of S₄, and leaves it partly filled, with S₂)", "Ca₄As₂O ends, before relaxing and in one cell of its face, in Ca, As at 0.5 Å, Ca₂O at 2.6 Å"], "other_endings": [], "bonding": "shortest distance across 2.38 Å (As–S, the film's atom first); contacts within 1.17 times their covalent radii and 0.7 Å of both atoms' shortest: As–S 2.7 per nm² at 2.38 Å, Ca–S 10.7 per nm² at 2.85–2.97 Å", "structure": {"cell_A": [[6.103, 0.0, 0.0], [0.0, 6.103, 0.0], [0.0, 0.0, 56.0]], "symbols": "S S Sr Sr S S S S Sr Sr S S S S Sr Sr S S S S Sr Sr S S S S Sr Sr S S Ca As Ca Ca O As Ca Ca As Ca Ca O As Ca Ca As Ca Ca O As Ca Ca As Ca Ca O As Ca Ca As Ca Ca O As Ca Ca As Ca Ca O As Ca", "substrate_atoms": 30, "positions_from_the_learned_potential_A": [[2.32, 0.74, 7.13], [3.79, 5.36, 7.13], [0.0, 6.1, 8.75], [3.06, 3.05, 8.76], [5.36, 3.8, 10.61], [0.74, 2.31, 10.6], [2.3, 5.36, 10.71], [3.8, 0.74, 10.71], [3.05, 3.05, 12.58], [0.0, 0.0, 12.58], [2.31, 0.74, 14.49], [3.79, 5.36, 14.49], [5.36, 2.31, 14.49], [0.74, 3.79, 14.49], [0.0, 0.0, 16.4], [3.05, 3.05, 16.4], [5.36, 3.79, 18.3], [0.74, 2.31, 18.3], [2.31, 5.36, 18.3], [3.79, 0.74, 18.3], [3.05, 3.05, 20.21], [0.0, 0.0, 20.21], [2.31, 0.76, 22.07], [3.79, 5.36, 22.03], [5.34, 2.32, 22.22], [0.76, 3.79, 22.3], [6.03, 0.06, 24.06], [3.13, 3.04, 24.13], [3.1, 5.89, 25.36], [5.57, 2.26, 26.18], [1.83, 1.42, 48.87], [1.83, 4.47, 48.43], [0.31, 5.99, 46.26], [3.36, 6.0, 46.26], [1.83, 1.42, 46.34], [1.83, 4.47, 44.07], [1.83, 1.42, 43.53], [1.83, 4.47, 41.09], [1.83, 1.42, 40.55], [3.36, 6.0, 38.38], [0.31, 6.0, 38.38], [1.83, 4.47, 38.38], [1.83, 1.42, 36.21], [1.83, 4.47, 35.67], [1.83, 1.42, 33.23], [1.83, 4.47, 32.69], [0.34, 5.97, 30.52], [3.31, 5.95, 30.63], [1.84, 1.42, 30.83], [1.81, 4.41, 28.46], [1.9, 1.19, 27.51], [4.88, 4.47, 48.87], [4.88, 1.42, 48.43], [3.36, 2.94, 46.26], [0.31, 2.94, 46.26], [4.88, 4.47, 46.34], [4.88, 1.42, 44.07], [4.88, 4.47, 43.53], [4.88, 1.42, 41.09], [4.89, 4.47, 40.55], [0.31, 2.94, 38.38], [3.36, 2.94, 38.38], [4.88, 1.42, 38.38], [4.88, 4.47, 36.21], [4.88, 1.42, 35.67], [4.88, 4.47, 33.23], [4.89, 1.42, 32.69], [3.34, 2.96, 30.52], [0.33, 2.96, 30.54], [4.88, 4.48, 30.81], [4.93, 1.47, 28.32], [4.64, 4.59, 27.52]], "relaxed_positions_A": [[2.32, 0.74, 7.13], [3.79, 5.36, 7.13], [0.0, 6.1, 8.75], [3.06, 3.05, 8.76], [5.36, 3.8, 10.61], [0.74, 2.31, 10.6], [2.3, 5.36, 10.71], [3.8, 0.74, 10.71], [3.05, 3.05, 12.58], [0.0, 0.0, 12.58], [2.31, 0.74, 14.49], [3.79, 5.36, 14.49], [5.36, 2.31, 14.49], [0.74, 3.79, 14.49], [0.0, 0.0, 16.4], [3.05, 3.05, 16.4], [5.36, 3.79, 18.3], [0.74, 2.31, 18.3], [2.31, 5.36, 18.3], [3.79, 0.74, 18.3], [3.05, 3.05, 20.21], [0.0, 0.0, 20.21], [2.31, 0.75, 22.05], [3.79, 5.35, 22.01], [5.35, 2.31, 22.2], [0.76, 3.78, 22.29], [6.03, 0.04, 24.07], [3.13, 3.02, 24.13], [3.14, 5.9, 25.34], [5.61, 2.29, 26.13], [1.82, 1.44, 48.83], [1.82, 4.48, 48.4], [0.3, 6.01, 46.22], [3.35, 6.01, 46.22], [1.82, 1.43, 46.3], [1.82, 4.48, 44.04], [1.82, 1.43, 43.49], [1.82, 4.48, 41.06], [1.82, 1.43, 40.52], [3.35, 6.01, 38.35], [0.3, 6.01, 38.35], [1.82, 4.49, 38.35], [1.82, 1.43, 36.18], [1.82, 4.49, 35.63], [1.82, 1.43, 33.2], [1.82, 4.48, 32.66], [0.32, 5.99, 30.49], [3.3, 5.97, 30.62], [1.83, 1.43, 30.76], [1.79, 4.44, 28.43], [1.9, 1.2, 27.5], [4.87, 4.49, 48.83], [4.87, 1.43, 48.4], [3.35, 2.96, 46.22], [0.3, 2.96, 46.22], [4.87, 4.48, 46.3], [4.87, 1.43, 44.04], [4.87, 4.49, 43.49], [4.87, 1.43, 41.06], [4.88, 4.48, 40.52], [0.3, 2.96, 38.35], [3.35, 2.96, 38.35], [4.87, 1.43, 38.35], [4.87, 4.48, 36.18], [4.87, 1.43, 35.63], [4.87, 4.48, 33.2], [4.88, 1.43, 32.66], [3.33, 2.98, 30.5], [0.31, 2.97, 30.51], [4.87, 4.5, 30.73], [4.94, 1.5, 28.27], [4.63, 4.6, 27.53]], "largest_force_eV_per_A": 0.072}, "notes_on_the_results": {"warnings": ["SrS₂'s bare levels, and so the dipole, are those of its partly filled plane, and may be far from a real surface's. So may the line-up, where the crystals hardly bond.", "In the slab of Ca₄As₂O, the elements' potentials have shifted from the bulk's by amounts that differ by 0.34 eV, and their mean places its edges.", "The joined cell has rearranged, moving an atom of S in SrS₂ by 2.4 Å, and another search could end elsewhere.", "The crystals have begun to react or mix, and the values include that. These atoms have lost at least half of their shortest bonds to their own crystal, and are bonded to the other: 1 S of SrS₂ (from S to Ca) and 1 S of SrS₂ (from S to As)."]}, "run_times": ["structure search with the learned potential PET-MAD and D3 (72 atoms): 98 s on 16 vCPUs (AMD EPYC).", "r²SCAN+rVV10 potentials and edges of a bulk crystal in our DFT code, 2 runs (6 to 7 atoms): 5 s each on 16 vCPUs (AMD EPYC).", "HSE06 band edges of a bulk crystal in our DFT code, 2 runs (6 to 7 atoms): 9 to 10 s each on 16 vCPUs (AMD EPYC).", "r²SCAN+rVV10 relaxation of a slab in our DFT code, 3 runs (30 to 72 atoms): 45 to 306 s each on 16 vCPUs (Intel Xeon).", "r²SCAN+rVV10 single point of a slab in our DFT code, 3 runs (30 to 72 atoms): 22 to 109 s each on 16 vCPUs (Intel Xeon)."]}